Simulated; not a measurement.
{"series": "Pairs of a vacancy of Si with a defect on a site of Ge in SiGe ordered as zinc blende, at the charge -2", "what_changes": "the partner", "about": "These values are gathered from the members' own records, and the series may have further members that aren't given here. A pair of members is compared in the methods that have both. The methods disagree on it if two put it in opposite orders, each by more than any stated margin, and it's otherwise too close to tell if one is within that margin. Signs are counted likewise. A percentage is null where the mean size is within the margin. Agreement between methods doesn't show that they're right.", "quantities": [{"quantity": "the relaxation volume with the Fermi level tied to the valence band's edge, in Å³", "methods_and_checks": ["Plane-wave PAW DFT, from supercells' stresses, with each method on its own lattice. Against measurements, and as a share of their mean size, HSE06 missed the volumes of 12 dopants in Si, Ge, GaAs and diamond by 20% on average, the pressure shifts of 16 levels in Si, Ge, GaAs and InP by 19%, and the traceless dipoles of 6 defects in Si and diamond by 26%, with every clear sign right. Most of those levels' shifts are largely the band's own. No other host was checked, and so no oxide or nitride."], "members": [{"member": "Sn on a site of Ge", "HSE06": -12.7, "DD-r²SCAN": -11.9, "r²SCAN": -11.8}, {"member": "a vacancy of Ge", "HSE06": -27.0, "DD-r²SCAN": -25.7, "r²SCAN": -27.0, "HSEsol": -30.1}], "agreement": {"margin": 0.7, "all methods": {"on_each_member's_sign": {"agree": 2, "disagree": 0}, "on_each_pair's_order": {"agree": 1, "disagree": 0}}, "DD-r²SCAN against HSE06": {"on_each_member's_sign": {"agree": 2, "disagree": 0}, "on_each_pair's_order": {"agree": 1, "disagree": 0}, "mean_difference": 1.05, "mean_absolute_difference_as_percent_of_the_mean_size": 5.3, "mean_absolute_difference_in_changes_between_members_as_percent_of_their_mean_size": 3.5}, "r²SCAN against HSE06": {"on_each_member's_sign": {"agree": 2, "disagree": 0}, "on_each_pair's_order": {"agree": 1, "disagree": 0}, "mean_difference": 0.45, "mean_absolute_difference_as_percent_of_the_mean_size": 2.3, "mean_absolute_difference_in_changes_between_members_as_percent_of_their_mean_size": 6.3}}}]}